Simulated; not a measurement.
{"material": "Fm-3m TbN(100) on R32 Ga₇Te₁₀(01-12)", "family": "junctions of semiconductors and insulators", "design": {"substrate": "Ga7Te10", "film": "TbN", "fit": 1}, "method": "One abrupt interface between two stoichiometric slabs in vacuum, at 0 K, with the film strained to the substrate. Indices are on the axes of each space group's standard setting. Each crystal was relaxed beforehand in r²SCAN+rVV10 in VASP. The learned potential PET-MAD ranked its faces and endings, and with D3 chose the arrangement, and but for magnetic metals and some other magnets set the film's thinning and inner displacements and each slab's far face, which DFT holds as they are. r²SCAN+rVV10 in our DFT code (PAW, 480 eV, dipole correction) relaxed up to 6 Å on each side of the interface, and the same atoms of each slab alone, for up to three pairs of endings. The values are those of the pair with the highest work of separation less the cost of its two cuts, which is the potential's less what the bare slabs gain in DFT. Band edges are those of the unstrained bulk crystals in HSE06, plus any spin–orbit shift from r²SCAN in VASP, lined up by the atoms' potentials in each slab's middle, and followed to the interface along any field there.", "check_against_measurements": {"summary": "The valence offsets were compared with published measurements on 103 pairs, whatever face was measured, and the conduction offsets on 40, many of them derived from measured gaps. They were 0.91 and 0.93 eV off (root mean square). Half of the valence offsets were within 0.38 eV, but 19 missed by over 1 eV, and the worst by 3.9 eV. Sorted afterwards, those with a face that is said to be made neutral by a partly filled plane, or with a warning of a field, did no better than predicting no change, and those with a gap of over 6 eV were about 1.2 eV off. The work and the dipole are unchecked. About a fifth of the library was added after this comparison: most of its magnets, ordered alloys and semimetals, every crystal of over 24 atoms, and those with Pr, Nd or a noble gas.", "properties": {"valence offset": {"bar": "missed, with a mean error in a change of 0.92 eV, against a bar of 0.35 and 1.76 for predicting no change", "least_change_taken_as_resolved": "0.95 eV"}, "conduction offset": {"bar": "missed, with a mean error in a change of 0.70 eV, against a bar of 0.35 and 1.42 for predicting no change", "least_change_taken_as_resolved": "0.95 eV"}}}, "known_limit": "Where our DFT code holds a lanthanide's 4f shell in the core, it uses pslibrary's PAW files with an added f projector. That projector was set by agreement with VASP, so a repeat in VASP isn't wholly independent.", "warnings": ["The 4f electrons of Tb are held in the core, as for a trivalent atom, by pslibrary's PAW files with an added f projector that was set by agreement with VASP.", "Only those faces of Ga₇Te₁₀ that have small cells were tried, so it may have one of lower energy.", "Nothing tests how far the two crystals would react in time, or whether this interface could be grown. Other faces, endings or oxygen contents can give very different values."], "caution": "Some of these results are doubtful; see the notes after them.", "substrate": {"formula": "Ga7Te10", "space_group": "R32", "lattice_lengths_A": [14.383, 14.383, 17.891], "face": "(01-12)", "cells_in_the_ending": 1, "outer_planes_before_relaxing": "Te, Ga₂Te at 0.7 Å, GaTe at 1.1 Å, Te₂ at 1.6 Å (the cut goes through a plane of Te₂, and leaves it partly filled, with Te)", "on_the_relaxed_bare_face": "each element's outermost atom lies at a depth of 0.0 Å for Te and 1.4 Å for Ga", "hse06_gap_eV": 1.49, "r2scan_rvv10_gap_without_spin_orbit_coupling_eV": 1.15, "spin_orbit_coupling_included": true, "bare_ionisation_energy_eV": 5.57, "bare_electron_affinity_eV": 4.08}, "film": {"formula": "TbN", "space_group": "Fm-3m", "lattice_lengths_A": [4.916, 4.916, 4.916], "face": "(100)", "cells_in_the_ending": 1, "outer_planes_before_relaxing": "TbN, TbN at 2.5 Å", "on_the_relaxed_bare_face": "each element's outermost atom lies at a depth of 0.0 Å for Tb and 0.1 Å for N", "note": "The lattice lengths are the unstrained crystal's, and the bare levels the strained film's.", "hse06_gap_eV": 0.73, "r2scan_rvv10_gap_without_spin_orbit_coupling_eV": 0.28, "spin_orbit_coupling_included": true, "bare_ionisation_energy_eV": 3.94, "bare_electron_affinity_eV": 3.21}, "fit": "12 cells of TbN(100) on 1 of Ga₇Te₁₀(01-12), with [011] along [01-1-1], in 147.0 Å² and 352 atoms; the film is strained by +3.5% and −1.9% in the plane and −0.2% along its normal", "values": {"valence_offset_eV": -0.51, "conduction_offset_eV": -1.26, "work_of_separation_J_per_m2": 0.95, "shortest_distance_across_A": 1.89, "interface_dipole_eV": -2.13, "alignment": "staggered (type II), with the lower conduction edge in TbN and the higher valence edge in Ga₇Te₁₀"}, "standard_errors": {"valence_offset_eV": 0.2, "conduction_offset_eV": 0.2, "interface_dipole_eV": 0.2}, "definitions": {"valence_offset_eV": "The film's valence edge less the substrate's.", "conduction_offset_eV": "The film's conduction edge less the substrate's.", "work_of_separation_J_per_m2": "The energy to part the interface into two relaxed slabs, with the film still strained.", "shortest_distance_across_A": "The shortest distance between an atom of the substrate and one of the film.", "interface_dipole_eV": "How far joining raises the film's levels against the substrate's, from where a common vacuum level puts them.", "standard_errors": "Rough allowances for tied endings, a field in a slab, charge in r²SCAN's bands or a semimetal's gap on the k-mesh. They aren't statistical, and leave out the method's own error."}, "search": ["the learned potential PET-MAD, with D3's dispersion, relaxed 32 placings, and has a work of separation of 0.90 J/m² for this one", "Ga₇Te₁₀ ends, before relaxing and in one cell of its face, in Te, Ga₂Te at 0.7 Å, GaTe at 1.1 Å, Te₂ at 1.6 Å (the cut goes through a plane of Te₂, and leaves it partly filled, with Te)", "TbN ends, before relaxing and in one cell of its face, in TbN, TbN at 2.5 Å", "the potential has no spin, and was given Y in place of Tb"], "other_endings": [], "bonding": "shortest distance across 1.89 Å (N–Ga, the film's atom first); contacts within 1.17 times their covalent radii and 0.7 Å of both atoms' shortest: N–Ga 2.0 per nm² at 1.89–1.99 Å, N–Te 0.7 per nm² at 2.15 Å, Tb–Te 4.1 per nm² at 3.01–3.80 Å, Tb–Ga 1.4 per nm² at 3.27–3.62 Å", "structure": {"cell_A": [[10.224, 0.0, 0.0], [0.0, 14.383, 0.0], [0.0, 0.0, 64.0]], "symbols": "Te Ga Ga Te Ga Te Te Te Te Ga Te Te Te Ga Te Ga Ga Ga Ga Te Ga Te Te Te Ga Te Te Te Te Ga Te Ga Ga Te Te Ga Ga Te Ga Te Te Te Te Ga Te Te Te Ga Te Ga Ga Ga Ga Te Ga Te Te Te Ga Te Te Te Te Ga Te Ga Ga Te Te Ga Ga Te Ga Te Te Te Te Ga Te Te Te Ga Te Ga Ga Ga Ga Te Ga Te Te Te Ga Te Te Te Te Ga Te Ga Ga Te Te Ga Ga Te Ga Te Te Te Te Ga Te Te Te Ga Te Ga Ga Ga Ga Te Ga Te Te Te Ga Te Te Te Te Ga Te Ga Ga Te Tb N Tb N Tb N Tb N Tb N Tb N Tb N Tb N Tb N Tb N Tb N Tb N Tb N Tb N Tb N Tb N Tb N Tb N Tb N Tb N Tb N Tb N Tb N Tb N Tb N Tb N Tb N Tb N Tb N Tb N Tb N Tb N Tb N Tb N Tb N Tb N Tb N Tb N Tb N Tb N Tb N Tb N Tb N Tb N Tb N Tb N Tb N Tb N Tb N Tb N Tb N Tb N Tb N Tb N Tb N Tb N Tb N Tb N Tb N Tb N Tb N Tb N Tb N Tb N Tb N Tb N Tb N Tb N Tb N Tb N Tb N Tb N Tb N Tb N Tb N Tb N Tb N Tb N Tb N Tb N Tb N Tb N Tb N Tb N Tb N Tb N Tb N Tb N Tb N Tb N Tb N Tb N Tb N Tb N Tb N Tb N Tb N Tb N Tb N Tb N Tb N Tb N Tb N Tb N Tb N Tb N Tb N Tb N", "substrate_atoms": 136, "positions_from_the_learned_potential_A": [[0.3, 5.99, 7.0], [9.06, 10.29, 8.11], [4.65, 3.67, 7.89], [7.86, 12.61, 7.83], [9.47, 0.11, 8.68], [7.32, 8.45, 8.22], [8.71, 2.45, 8.24], [4.73, 0.68, 8.6], [1.29, 10.12, 8.49], [1.19, 7.51, 8.75], [3.77, 7.21, 9.34], [2.02, 3.57, 9.47], [4.52, 11.44, 9.97], [6.68, 1.88, 9.81], [1.13, 13.74, 10.27], [6.94, 12.2, 10.37], [2.99, 1.35, 10.46], [8.12, 8.37, 10.68], [3.73, 4.99, 10.81], [10.02, 6.6, 10.94], [4.26, 9.13, 11.1], [6.25, 4.32, 10.64], [8.83, 10.8, 11.62], [7.22, 0.08, 11.75], [9.83, 0.29, 12.29], [9.84, 2.92, 12.34], [6.19, 7.91, 12.45], [2.18, 9.57, 12.73], [3.7, 1.23, 12.96], [1.04, 7.19, 13.2], [3.05, 5.44, 13.36], [7.16, 10.14, 13.58], [1.98, 3.02, 13.59], [0.32, 13.11, 14.2], [5.43, 11.93, 14.2], [8.88, 3.02, 14.81], [3.7, 10.14, 14.82], [7.81, 5.44, 15.05], [9.82, 7.19, 15.21], [7.16, 1.23, 15.44], [8.68, 9.57, 15.67], [4.67, 7.91, 15.95], [1.01, 2.89, 16.07], [1.06, 0.24, 16.15], [3.67, 0.0, 16.65], [2.02, 10.77, 16.8], [4.48, 4.23, 17.19], [6.59, 9.16, 17.28], [0.92, 6.57, 17.45], [6.93, 4.98, 17.53], [2.8, 8.41, 17.79], [7.96, 1.22, 17.88], [3.83, 12.18, 18.14], [9.83, 13.76, 18.22], [4.17, 1.97, 18.38], [6.27, 11.42, 18.48], [8.73, 3.58, 18.87], [7.08, 7.19, 19.02], [9.69, 7.43, 19.52], [9.75, 10.08, 19.6], [6.09, 0.72, 19.72], [2.08, 2.37, 20.0], [3.6, 8.42, 20.23], [0.93, 0.0, 20.46], [2.95, 12.63, 20.62], [7.05, 2.95, 20.85], [1.88, 10.21, 20.86], [0.21, 5.92, 21.47], [5.32, 4.74, 21.47], [8.77, 10.21, 22.08], [3.6, 2.95, 22.09], [7.7, 12.63, 22.31], [9.72, 0.0, 22.47], [7.05, 8.42, 22.71], [8.57, 2.37, 22.94], [4.56, 0.72, 23.22], [0.9, 10.08, 23.34], [0.96, 7.43, 23.42], [3.57, 7.19, 23.91], [1.92, 3.58, 24.07], [4.37, 11.42, 24.46], [6.48, 1.97, 24.55], [0.82, 13.76, 24.71], [6.82, 12.18, 24.8], [2.69, 1.22, 25.06], [7.85, 8.41, 25.14], [3.72, 4.98, 25.41], [9.72, 6.57, 25.49], [4.06, 9.16, 25.65], [6.17, 4.23, 25.74], [8.62, 10.77, 26.14], [6.98, 0.0, 26.29], [9.59, 0.24, 26.78], [9.64, 2.89, 26.86], [5.98, 7.91, 26.98], [1.97, 9.57, 27.26], [3.49, 1.23, 27.49], [0.83, 7.19, 27.73], [2.84, 5.44, 27.89], [6.94, 10.14, 28.11], [1.77, 3.02, 28.12], [0.11, 13.11, 28.73], [5.22, 11.93, 28.73], [8.66, 3.02, 29.35], [3.49, 10.14, 29.36], [7.59, 5.44, 29.58], [9.61, 7.19, 29.74], [6.95, 1.23, 29.97], [8.47, 9.57, 30.2], [4.45, 7.95, 30.57], [0.82, 2.89, 30.6], [0.87, 0.25, 30.67], [3.54, 0.06, 31.04], [1.77, 10.84, 31.24], [4.44, 4.16, 32.24], [6.41, 9.14, 31.91], [0.69, 6.56, 31.97], [6.87, 5.05, 32.11], [2.42, 8.48, 32.25], [7.71, 1.1, 32.44], [3.76, 12.16, 32.38], [9.53, 13.64, 32.52], [4.01, 1.68, 33.1], [6.09, 11.4, 33.15], [8.75, 3.55, 33.29], [6.93, 7.18, 33.66], [9.64, 7.09, 34.49], [9.4, 9.88, 34.44], [6.05, 0.57, 34.4], [1.85, 2.32, 34.46], [3.27, 8.65, 34.68], [0.27, 0.14, 34.91], [2.49, 12.88, 34.61], [7.52, 3.87, 35.5], [1.44, 10.65, 35.46], [4.79, 4.12, 35.48], [2.93, 12.85, 57.0], [4.63, 11.05, 56.97], [4.64, 11.05, 54.65], [2.93, 12.85, 54.66], [6.34, 9.25, 52.21], [4.64, 11.05, 52.21], [4.64, 11.05, 49.76], [2.93, 9.25, 49.76], [2.93, 12.85, 47.31], [4.64, 11.05, 47.31], [4.64, 11.05, 44.85], [6.34, 12.85, 44.85], [2.93, 12.85, 42.4], [4.64, 11.05, 42.4], [4.66, 11.06, 39.99], [2.91, 12.83, 39.98], [3.0, 12.86, 37.6], [4.66, 11.06, 37.7], [2.93, 9.25, 57.0], [4.63, 7.45, 56.97], [4.64, 7.46, 54.65], [2.93, 9.25, 54.66], [6.34, 5.66, 52.21], [4.64, 7.45, 52.21], [4.64, 7.45, 49.76], [2.93, 5.66, 49.76], [2.93, 9.25, 47.31], [4.64, 7.45, 47.31], [4.64, 7.45, 44.85], [6.34, 9.25, 44.85], [2.93, 9.25, 42.4], [4.64, 7.45, 42.4], [4.64, 7.47, 40.0], [2.91, 9.26, 39.99], [2.99, 9.2, 37.64], [4.66, 7.47, 37.72], [2.93, 5.65, 57.0], [4.63, 3.85, 56.97], [4.64, 3.86, 54.65], [2.93, 5.66, 54.66], [6.34, 2.06, 52.21], [4.64, 3.86, 52.21], [4.64, 3.86, 49.76], [2.93, 2.06, 49.76], [2.93, 5.66, 47.31], [4.64, 3.86, 47.31], [4.64, 3.86, 44.85], [6.34, 5.66, 44.85], [2.93, 5.66, 42.4], [4.64, 3.86, 42.4], [4.64, 3.86, 39.93], [2.94, 5.66, 39.94], [2.88, 5.74, 37.56], [4.67, 3.85, 37.64], [2.93, 2.06, 57.0], [4.63, 0.26, 56.97], [4.64, 0.26, 54.65], [2.93, 2.06, 54.66], [6.34, 12.85, 52.21], [4.64, 0.26, 52.21], [4.64, 0.26, 49.76], [2.93, 12.85, 49.76], [2.93, 2.06, 47.31], [4.64, 0.26, 47.31], [4.64, 0.26, 44.85], [6.34, 2.06, 44.85], [2.93, 2.06, 42.4], [4.64, 0.26, 42.4], [4.64, 0.26, 39.99], [2.94, 2.08, 39.96], [2.9, 1.99, 37.51], [4.61, 0.26, 37.69], [6.34, 12.85, 57.0], [8.04, 11.05, 56.97], [8.05, 11.05, 54.65], [6.33, 12.85, 54.66], [9.75, 9.25, 52.21], [8.04, 11.05, 52.21], [8.04, 11.05, 49.76], [6.34, 9.25, 49.76], [6.34, 12.85, 47.31], [8.04, 11.05, 47.31], [8.04, 11.05, 44.85], [9.75, 12.85, 44.85], [6.34, 12.85, 42.4], [8.04, 11.05, 42.4], [8.06, 11.05, 39.96], [6.33, 12.86, 39.98], [6.34, 12.79, 37.55], [8.0, 11.12, 37.68], [6.34, 9.25, 57.0], [8.04, 7.45, 56.97], [8.05, 7.46, 54.65], [6.33, 9.25, 54.66], [9.75, 5.66, 52.21], [8.04, 7.45, 52.21], [8.04, 7.45, 49.76], [6.34, 5.66, 49.76], [6.34, 9.25, 47.31], [8.04, 7.45, 47.31], [8.04, 7.45, 44.85], [9.75, 9.25, 44.85], [6.34, 9.25, 42.4], [8.04, 7.45, 42.4], [8.06, 7.47, 39.97], [6.34, 9.26, 39.96], [6.34, 9.34, 37.54], [8.01, 7.5, 37.66], [6.34, 5.65, 57.0], [8.04, 3.85, 56.97], [8.05, 3.86, 54.65], [6.33, 5.66, 54.66], [9.75, 2.06, 52.21], [8.04, 3.86, 52.21], [8.04, 3.86, 49.76], [6.34, 2.06, 49.76], [6.34, 5.66, 47.31], [8.04, 3.86, 47.31], [8.04, 3.86, 44.85], [9.75, 5.66, 44.85], [6.34, 5.66, 42.4], [8.04, 3.86, 42.4], [8.04, 3.86, 39.94], [6.35, 5.65, 39.93], [6.31, 5.9, 37.59], [8.03, 3.81, 37.29], [6.34, 2.06, 57.0], [8.04, 0.26, 56.97], [8.05, 0.26, 54.65], [6.33, 2.06, 54.66], [9.75, 12.85, 52.21], [8.04, 0.26, 52.21], [8.04, 0.26, 49.76], [6.34, 12.85, 49.76], [6.34, 2.06, 47.31], [8.04, 0.26, 47.31], [8.04, 0.26, 44.85], [9.75, 2.06, 44.85], [6.34, 2.06, 42.4], [8.04, 0.26, 42.4], [8.05, 0.25, 39.96], [6.35, 2.07, 39.92], [6.3, 1.84, 37.55], [8.03, 0.23, 37.68], [9.75, 12.85, 57.0], [1.22, 11.05, 56.97], [1.23, 11.05, 54.65], [9.74, 12.85, 54.66], [2.93, 9.25, 52.21], [1.23, 11.05, 52.21], [1.23, 11.05, 49.76], [9.75, 9.25, 49.76], [9.75, 12.85, 47.31], [1.23, 11.05, 47.31], [1.23, 11.05, 44.85], [2.93, 12.85, 44.85], [9.75, 12.85, 42.4], [1.23, 11.05, 42.4], [1.22, 11.04, 39.96], [9.77, 12.83, 39.92], [9.69, 12.87, 37.52], [1.27, 10.95, 37.43], [9.75, 9.25, 57.0], [1.22, 7.45, 56.97], [1.23, 7.46, 54.65], [9.74, 9.25, 54.66], [2.93, 5.66, 52.21], [1.23, 7.45, 52.21], [1.23, 7.45, 49.76], [9.75, 5.66, 49.76], [9.75, 9.25, 47.31], [1.23, 7.45, 47.31], [1.23, 7.45, 44.85], [2.93, 9.25, 44.85], [9.75, 9.25, 42.4], [1.23, 7.45, 42.4], [1.22, 7.45, 39.99], [9.76, 9.27, 39.96], [9.71, 9.17, 37.51], [1.2, 7.41, 37.71], [9.75, 5.65, 57.0], [1.22, 3.85, 56.97], [1.23, 3.86, 54.65], [9.74, 5.66, 54.66], [2.93, 2.06, 52.21], [1.23, 3.86, 52.21], [1.23, 3.86, 49.76], [9.75, 2.06, 49.76], [9.75, 5.66, 47.31], [1.23, 3.86, 47.31], [1.23, 3.86, 44.85], [2.93, 5.66, 44.85], [9.75, 5.66, 42.4], [1.23, 3.86, 42.4], [1.23, 3.85, 39.93], [9.7, 5.63, 39.93], [9.82, 5.7, 37.49], [1.2, 3.93, 37.65], [9.75, 2.06, 57.0], [1.22, 0.26, 56.97], [1.23, 0.26, 54.65], [9.74, 2.06, 54.66], [2.93, 12.85, 52.21], [1.23, 0.26, 52.21], [1.23, 0.26, 49.76], [9.75, 12.85, 49.76], [9.75, 2.06, 47.31], [1.23, 0.26, 47.31], [1.23, 0.26, 44.85], [2.93, 2.06, 44.85], [9.75, 2.06, 42.4], [1.23, 0.26, 42.4], [1.23, 0.24, 39.97], [9.71, 2.08, 39.9], [9.81, 1.97, 37.5], [1.26, 0.28, 37.72]], "relaxed_positions_A": [[0.3, 5.99, 7.0], [9.06, 10.29, 8.11], [4.65, 3.67, 7.89], [7.86, 12.61, 7.83], [9.47, 0.11, 8.68], [7.32, 8.45, 8.22], [8.71, 2.45, 8.24], [4.73, 0.68, 8.6], [1.29, 10.12, 8.49], [1.19, 7.51, 8.75], [3.77, 7.21, 9.34], [2.02, 3.57, 9.47], [4.52, 11.44, 9.97], [6.68, 1.88, 9.81], [1.13, 13.74, 10.27], [6.94, 12.2, 10.37], [2.99, 1.35, 10.46], [8.12, 8.37, 10.68], [3.73, 4.99, 10.81], [10.02, 6.6, 10.94], [4.26, 9.13, 11.1], [6.25, 4.32, 10.64], [8.83, 10.8, 11.62], [7.22, 0.08, 11.75], [9.83, 0.29, 12.29], [9.84, 2.92, 12.34], [6.19, 7.91, 12.45], [2.18, 9.57, 12.73], [3.7, 1.23, 12.96], [1.04, 7.19, 13.2], [3.05, 5.44, 13.36], [7.16, 10.14, 13.58], [1.98, 3.02, 13.59], [0.32, 13.11, 14.2], [5.43, 11.93, 14.2], [8.88, 3.02, 14.81], [3.7, 10.14, 14.82], [7.81, 5.44, 15.05], [9.82, 7.19, 15.21], [7.16, 1.23, 15.44], [8.68, 9.57, 15.67], [4.67, 7.91, 15.95], [1.01, 2.89, 16.07], [1.06, 0.24, 16.15], [3.67, 0.0, 16.65], [2.02, 10.77, 16.8], [4.48, 4.23, 17.19], [6.59, 9.16, 17.28], [0.92, 6.57, 17.45], [6.93, 4.98, 17.53], [2.8, 8.41, 17.79], [7.96, 1.22, 17.88], [3.83, 12.18, 18.14], [9.83, 13.76, 18.22], [4.17, 1.97, 18.38], [6.27, 11.42, 18.48], [8.73, 3.58, 18.87], [7.08, 7.19, 19.02], [9.69, 7.43, 19.52], [9.75, 10.08, 19.6], [6.09, 0.72, 19.72], [2.08, 2.37, 20.0], [3.6, 8.42, 20.23], [0.93, 0.0, 20.46], [2.95, 12.63, 20.62], [7.05, 2.95, 20.85], [1.88, 10.21, 20.86], [0.21, 5.92, 21.47], [5.32, 4.74, 21.47], [8.77, 10.21, 22.08], [3.6, 2.95, 22.09], [7.7, 12.63, 22.31], [9.72, 0.0, 22.47], [7.05, 8.42, 22.71], [8.57, 2.37, 22.94], [4.56, 0.72, 23.22], [0.9, 10.08, 23.34], [0.96, 7.43, 23.42], [3.57, 7.19, 23.91], [1.92, 3.58, 24.07], [4.37, 11.42, 24.46], [6.48, 1.97, 24.55], [0.82, 13.76, 24.71], [6.82, 12.18, 24.8], [2.69, 1.22, 25.06], [7.85, 8.41, 25.14], [3.72, 4.98, 25.41], [9.72, 6.57, 25.49], [4.06, 9.16, 25.65], [6.17, 4.23, 25.74], [8.62, 10.77, 26.14], [6.98, 0.0, 26.29], [9.59, 0.24, 26.78], [9.64, 2.89, 26.86], [5.98, 7.91, 26.98], [1.97, 9.57, 27.26], [3.49, 1.23, 27.49], [0.83, 7.19, 27.73], [2.84, 5.44, 27.89], [6.94, 10.14, 28.11], [1.77, 3.02, 28.12], [0.11, 13.11, 28.73], [5.22, 11.93, 28.73], [8.66, 3.02, 29.35], [3.49, 10.14, 29.36], [7.59, 5.44, 29.58], [9.61, 7.19, 29.74], [6.95, 1.23, 29.97], [8.47, 9.57, 30.2], [4.41, 7.94, 30.52], [0.79, 2.88, 30.6], [0.79, 0.21, 30.78], [3.47, 0.13, 30.97], [1.75, 10.87, 31.2], [4.42, 4.2, 32.05], [6.4, 9.11, 31.82], [0.67, 6.58, 31.99], [6.86, 5.05, 32.1], [2.39, 8.5, 32.2], [7.7, 1.13, 32.48], [3.88, 12.16, 32.06], [9.68, 13.84, 33.05], [4.06, 1.76, 32.98], [6.14, 11.41, 32.99], [8.71, 3.54, 33.29], [6.88, 7.23, 33.6], [9.55, 7.09, 34.48], [9.39, 9.92, 34.33], [5.96, 0.56, 34.33], [1.95, 2.55, 34.37], [3.22, 8.7, 34.62], [1.17, 0.26, 35.24], [2.8, 12.72, 34.51], [7.63, 4.2, 35.53], [1.4, 10.67, 35.4], [4.85, 4.2, 35.44], [2.89, 12.89, 56.95], [4.59, 11.09, 56.92], [4.6, 11.1, 54.59], [2.88, 12.89, 54.6], [6.3, 9.3, 52.15], [4.59, 11.1, 52.15], [4.59, 11.1, 49.7], [2.89, 9.3, 49.7], [2.89, 12.89, 47.25], [4.59, 11.1, 47.25], [4.59, 11.1, 44.8], [6.3, 12.89, 44.8], [2.89, 12.89, 42.34], [4.59, 11.1, 42.34], [4.62, 11.09, 39.94], [2.84, 12.91, 39.87], [2.99, 12.85, 37.51], [4.59, 11.11, 37.64], [2.89, 9.3, 56.95], [4.59, 7.5, 56.92], [4.6, 7.5, 54.59], [2.88, 9.3, 54.6], [6.3, 5.7, 52.15], [4.59, 7.5, 52.15], [4.59, 7.5, 49.7], [2.89, 5.7, 49.7], [2.89, 9.3, 47.25], [4.59, 7.5, 47.25], [4.59, 7.5, 44.8], [6.3, 9.3, 44.8], [2.89, 9.3, 42.34], [4.59, 7.5, 42.34], [4.6, 7.51, 39.95], [2.88, 9.3, 39.91], [2.97, 9.24, 37.57], [4.62, 7.52, 37.66], [2.89, 5.7, 56.95], [4.59, 3.9, 56.92], [4.6, 3.9, 54.59], [2.88, 5.7, 54.6], [6.3, 2.11, 52.15], [4.59, 3.9, 52.15], [4.59, 3.9, 49.7], [2.89, 2.11, 49.7], [2.89, 5.7, 47.25], [4.59, 3.9, 47.25], [4.59, 3.9, 44.8], [6.3, 5.7, 44.8], [2.89, 5.7, 42.34], [4.59, 3.9, 42.34], [4.61, 3.91, 39.88], [2.91, 5.7, 39.87], [2.86, 5.81, 37.47], [4.62, 3.9, 37.56], [2.89, 2.1, 56.95], [4.59, 0.3, 56.92], [4.6, 0.31, 54.59], [2.88, 2.1, 54.6], [6.3, 12.89, 52.15], [4.59, 0.31, 52.15], [4.59, 0.31, 49.7], [2.89, 12.89, 49.7], [2.89, 2.11, 47.25], [4.59, 0.31, 47.25], [4.59, 0.31, 44.8], [6.3, 2.11, 44.8], [2.89, 2.11, 42.34], [4.59, 0.31, 42.34], [4.59, 0.31, 39.9], [2.86, 2.09, 39.83], [2.91, 2.13, 37.43], [4.53, 0.33, 37.6], [6.3, 12.89, 56.95], [7.99, 11.09, 56.92], [8.0, 11.1, 54.59], [6.29, 12.89, 54.6], [9.7, 9.3, 52.15], [8.0, 11.1, 52.15], [8.0, 11.1, 49.7], [6.3, 9.3, 49.7], [6.3, 12.89, 47.25], [8.0, 11.1, 47.25], [8.0, 11.1, 44.8], [9.7, 12.89, 44.8], [6.3, 12.89, 42.34], [8.0, 11.1, 42.34], [8.0, 11.07, 39.9], [6.28, 12.9, 39.88], [6.29, 12.83, 37.47], [7.93, 11.16, 37.61], [6.3, 9.3, 56.95], [7.99, 7.5, 56.92], [8.0, 7.5, 54.59], [6.29, 9.3, 54.6], [9.7, 5.7, 52.15], [8.0, 7.5, 52.15], [8.0, 7.5, 49.7], [6.3, 5.7, 49.7], [6.3, 9.3, 47.25], [8.0, 7.5, 47.25], [8.0, 7.5, 44.8], [9.7, 9.3, 44.8], [6.3, 9.3, 42.34], [8.0, 7.5, 42.34], [8.02, 7.52, 39.92], [6.3, 9.32, 39.89], [6.31, 9.37, 37.46], [7.97, 7.57, 37.61], [6.3, 5.7, 56.95], [7.99, 3.9, 56.92], [8.0, 3.9, 54.59], [6.29, 5.7, 54.6], [9.7, 2.11, 52.15], [8.0, 3.9, 52.15], [8.0, 3.9, 49.7], [6.3, 2.11, 49.7], [6.3, 5.7, 47.25], [8.0, 3.9, 47.25], [8.0, 3.9, 44.8], [9.7, 5.7, 44.8], [6.3, 5.7, 42.34], [8.0, 3.9, 42.34], [7.99, 3.92, 39.88], [6.31, 5.69, 39.87], [6.29, 5.97, 37.53], [8.02, 3.84, 37.34], [6.3, 2.1, 56.95], [7.99, 0.3, 56.92], [8.0, 0.31, 54.59], [6.29, 2.1, 54.6], [9.7, 12.89, 52.15], [8.0, 0.31, 52.15], [8.0, 0.31, 49.7], [6.3, 12.89, 49.7], [6.3, 2.11, 47.25], [8.0, 0.31, 47.25], [8.0, 0.31, 44.8], [9.7, 2.11, 44.8], [6.3, 2.11, 42.34], [8.0, 0.31, 42.34], [7.98, 0.3, 39.88], [6.3, 2.1, 39.84], [6.27, 1.9, 37.4], [8.0, 0.27, 37.57], [9.7, 12.89, 56.95], [1.18, 11.09, 56.92], [1.19, 11.1, 54.59], [9.7, 12.89, 54.6], [2.89, 9.3, 52.15], [1.18, 11.1, 52.15], [1.18, 11.1, 49.7], [9.7, 9.3, 49.7], [9.7, 12.89, 47.25], [1.18, 11.1, 47.25], [1.18, 11.1, 44.8], [2.89, 12.89, 44.8], [9.7, 12.89, 42.34], [1.18, 11.1, 42.34], [1.18, 11.07, 39.88], [9.74, 12.89, 39.79], [9.59, 12.85, 37.45], [1.23, 10.99, 37.36], [9.7, 9.3, 56.95], [1.18, 7.5, 56.92], [1.19, 7.5, 54.59], [9.7, 9.3, 54.6], [2.89, 5.7, 52.15], [1.18, 7.5, 52.15], [1.18, 7.5, 49.7], [9.7, 5.7, 49.7], [9.7, 9.3, 47.25], [1.18, 7.5, 47.25], [1.18, 7.5, 44.8], [2.89, 9.3, 44.8], [9.7, 9.3, 42.34], [1.18, 7.5, 42.34], [1.18, 7.5, 39.93], [9.72, 9.31, 39.88], [9.68, 9.19, 37.43], [1.16, 7.46, 37.64], [9.7, 5.7, 56.95], [1.18, 3.9, 56.92], [1.19, 3.9, 54.59], [9.7, 5.7, 54.6], [2.89, 2.11, 52.15], [1.18, 3.9, 52.15], [1.18, 3.9, 49.7], [9.7, 2.11, 49.7], [9.7, 5.7, 47.25], [1.18, 3.9, 47.25], [1.18, 3.9, 44.8], [2.89, 5.7, 44.8], [9.7, 5.7, 42.34], [1.18, 3.9, 42.34], [1.2, 3.91, 39.88], [9.67, 5.69, 39.87], [9.79, 5.75, 37.46], [1.15, 3.95, 37.59], [9.7, 2.1, 56.95], [1.18, 0.3, 56.92], [1.19, 0.31, 54.59], [9.7, 2.1, 54.6], [2.89, 12.89, 52.15], [1.18, 0.31, 52.15], [1.18, 0.31, 49.7], [9.7, 12.89, 49.7], [9.7, 2.11, 47.25], [1.18, 0.31, 47.25], [1.18, 0.31, 44.8], [2.89, 2.11, 44.8], [9.7, 2.11, 42.34], [1.18, 0.31, 42.34], [1.19, 0.29, 39.91], [9.7, 2.1, 39.79], [9.71, 2.12, 37.47], [1.1, 0.28, 37.21]], "largest_force_eV_per_A": 0.022}, "notes_on_the_results": {"warnings": ["The slab of Ga₇Te₁₀ carries a field, by which its levels are put 0.36 eV lower at the interface than in its middle. The values are less sure for that.", "Alone, the slab of Ga₇Te₁₀ has states deep in its gap, as a face that isn't fully reconstructed does. Its bare levels, the dipole and the work may therefore be far from a real surface's, and so may the line-up where the crystals hardly bond.", "The slab of TbN carries a field, by which its levels are put 0.13 eV lower at the interface than in its middle. The values are less sure for that.", "In r²SCAN's narrower gaps the two crystals' bands overlap, so charge that passes between them may make the offsets too small.", "The joined cell has rearranged, moving an atom of Ga in Ga₇Te₁₀ by 1.5 Å, and another search could end elsewhere."]}, "run_times": ["structure search with the learned potential PET-MAD and D3 (352 atoms): 747 s on 16 vCPUs (AMD EPYC).", "r²SCAN+rVV10 potentials and edges of a bulk crystal in our DFT code, 2 runs (2 to 34 atoms): 4 to 32 s each on 16 vCPUs (AMD EPYC, Intel Xeon).", "HSE06 band edges of a bulk crystal in our DFT code (34 atoms): 57 s on 60 vCPUs (AMD EPYC).", "HSE06 band edges of a bulk crystal in our DFT code (2 atoms): 8 s on 16 vCPUs (AMD EPYC).", "r²SCAN+rVV10 relaxation of a slab in our DFT code, 2 runs (352 atoms): 987 to 3,745 s each on 60 vCPUs (AMD EPYC).", "r²SCAN+rVV10 single point of a slab in our DFT code (352 atoms): 929 s on 60 vCPUs (Intel Xeon).", "r²SCAN+rVV10 relaxation of a slab in our DFT code, 2 runs (136 to 216 atoms): 313 to 657 s each on 16 vCPUs (AMD EPYC).", "r²SCAN+rVV10 single point of a slab in our DFT code, 2 runs (136 to 216 atoms): 151 to 206 s each on 16 vCPUs (AMD EPYC, Intel Xeon)."]}